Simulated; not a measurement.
{"property": "nucleation of a metal on a surface: a small cluster, flat against heaped", "metal": "Nb", "atoms": 5, "substrate": "bare wurtzite ZnO(10-10)", "series": ["Nb clusters on bare wurtzite ZnO(10-10), by the number of atoms", "Clusters of 5 atoms on bare wurtzite ZnO(10-10), by the metal", "Clusters of 5 Nb atoms, by the substrate"], "slab": "The slab was cut from the bulk crystal, with 4 bilayers, of which the lowest 2 are held. Its back is bare and relaxed. Its cell has 128 atoms.", "method": "Plane-wave PAW DFT, with a dipole correction, a 2×2 k-mesh shifted off Γ and 0.03 eV of Gaussian smearing, from which the energies are extrapolated to none. r²SCAN+rVV10 (cutoff 570 eV) chose the structures. PBEsol (510 eV) and rev-vdW-DF2 (510 eV) relaxed those again wherever they give a value, with no wider search. All are on r²SCAN+rVV10's lattice. In the DFT code each final energy had a search for lower electronic states with collinear spins, which doesn't try every magnetic order. There is no spin–orbit, zero-point or thermal term, and no vibrations were calculated. The free atom is in each method's lowest state, which needn't be the real atom's.", "search": "The learned potentials PET-MAD-S v1.6.0 and PET-OMat-S v1.0.0 (with D3) and a third one relaxed 490 random, grown and altered starts, and any that split or came within 4.3 Å of its periodic image was dropped. r²SCAN+rVV10 at 450 eV on a 1×1 k-mesh shifted off Γ began to relax 24 of their low structures, and went on with 7, of which 4 had the full settings. A potential also chose some of the relaxations' steps, but every structure here ends on DFT's own forces (at most 0.06 eV/Å, or 0.08 in the other relaxed methods).", "definitions": "A cluster is heaped if an atom sits on top of others, or stands over 1.2 Å above one and clearly further from the slab, so an upright one counts. Any other is called flat, and can be tilted, puckered or even three-dimensional. Either may be a saddle. One under which a bond of the slab has parted counts apart, as reacted. Reactions, alloying and defects weren't searched for. But for their difference, the energies are of the lower of flat and heaped, and a positive binding is a gain.", "known_errors": "This method missed our own marks against measurements. In r²SCAN+rVV10, dimers' binding on metals had a median error of 47% (0.09 eV; always guessing the measured median gives 34%), too strong in 6 of 14, with the right sign in 10 of 11 changes over 0.1 eV. Lone atoms' binding, nearly all on metals, had a median error of 26% (0.53 eV; always guessing the measured median gives 15%), too strong in 21 of 26, with the right sign in 48 of 62 changes over 0.1 eV. Whether the flat cluster of six is the lower gave the observed wetting in 50 of 59 pairs, and wrongly said 'wets' in 9 and 'does not wet' in 0, while guessing that metals alone are wetted gets 50. No nitride, silica or passivated face was among these. A search of twice the effort from another seed, on 25 random pairs of this sort, ended over 0.1 eV lower for 8 of 129 structures and as much higher for 1 (by at most 1.2 eV, or 11% of that one's binding against free atoms). It found 6 forms that the first hadn't, and missed 3. With a denser mesh (and a metal one layer thicker) or a wider sheet, the binding per atom of 12 clusters of four against free atoms moved by at most 0.09 eV (2%). Heaped less flat moved by at most 0.11 eV (10% of its mean size), but for one case whose new search missed the lowest heap, by 2.0 eV.", "doubts": ["Some of these results are doubtful; see the notes after them."], "note": "Its flat form's atoms differ in height by 0.8 Å, so that form isn't a level layer.", "energies_eV": {"heaped less flat, for the whole cluster (positive if flat is lower)": {"r²SCAN+rVV10": 0.07, "PBEsol": -0.56, "rev-vdW-DF2": -0.33}, "binding per atom, against lone adatoms": {"r²SCAN+rVV10": 1.46, "PBEsol": 1.86, "rev-vdW-DF2": 1.55}, "binding of the last atom, against a lone adatom": {"r²SCAN+rVV10": 1.72, "PBEsol": 2.48, "rev-vdW-DF2": 1.97}, "energy per atom over the bulk metal": {"r²SCAN+rVV10": 1.87, "PBEsol": 1.92, "rev-vdW-DF2": 1.78}, "binding per atom, against free atoms": {"r²SCAN+rVV10": 4.89, "PBEsol": 5.78, "rev-vdW-DF2": 5.56}, "binding against two clusters, of 3 and 2 atoms": {"r²SCAN+rVV10": 1.16}}, "agreement_on_the_sign": {"heaped less flat, for the whole cluster (positive if flat is lower)": "the methods disagree", "binding per atom, against lone adatoms": "all 3 methods agree"}, "reacted_over_the_lowest_intact_in_r²SCAN+rVV10_eV": -4.35, "structures_in_r²SCAN+rVV10": {"surface_cell_ang": [[12.9, 0.0], [0.0, 10.39]], "flat": {"shape": "planar", "raised_atoms": 0, "distances_between_neighbours_ang": [2.38, 2.47, 2.7, 2.7, 2.72, 2.72], "each_atom's_nearest_in_the_slab_ang": ["O 2.02", "Zn 2.76, Zn 2.76", "O 2.02", "O 1.95", "O 1.95"], "heights_over_the_clean_slab's_highest_atom_but_H_ang": [1.86, 2.43, 1.86, 1.62, 1.62], "largest_move_of_a_slab_atom_but_H_ang": 0.76, "bader_charge_e": 2.48, "atoms'_Hirshfeld_moments_muB": [0.2, 0.8, 0.1, 0.6, 0.6], "moment_of_the_cell_muB": 3.0, "highest_filled_and_lowest_empty_level_on_the_mesh_from_the_vacuum_eV": [-3.81, -3.43], "binding_within_the_cluster_lifted_off_and_frozen_eV": 12.1, "binding_of_that_frozen_cluster_to_the_slab_eV": 12.34, "distance_to_its_periodic_image_ang": 5.7, "atoms_from_its_middle_ang": ["Nb 1.19 -2.34 -0.01", "Nb 0.00 0.05 0.55", "Nb -1.20 -2.33 -0.02", "Nb 1.24 2.31 -0.26", "Nb -1.23 2.31 -0.26"], "nearest_slab_atoms_ang": ["O 1.62 1.91 -2.13", "O -1.61 1.91 -2.13", "O 1.55 -3.25 -1.78", "O -1.55 -3.25 -1.78", "Zn 1.52 -0.13 -1.74", "Zn -1.52 -0.13 -1.75", "Zn 0.00 2.71 -2.97", "Zn 1.51 5.04 -1.58", "Zn -1.51 5.05 -1.59", "Zn 0.00 -2.59 -2.87", "Zn 3.31 2.68 -2.81", "Zn -3.31 2.68 -2.81", "Zn -3.22 -2.59 -2.71", "Zn 3.22 -2.59 -2.71"]}, "heaped": {"shape": "three-dimensional", "raised_atoms": 1, "distances_between_neighbours_ang": [2.42, 2.45, 2.48, 2.65, 2.71, 2.79, 2.8, 2.84, 3.18], "each_atom's_nearest_in_the_slab_ang": ["O 2.21", "O 2.11", "Zn 4.37", "O 2.18", "O 2.09"], "heights_over_the_clean_slab's_highest_atom_but_H_ang": [1.61, 2.0, 3.78, 1.96, 2.07], "largest_move_of_a_slab_atom_but_H_ang": 0.43, "bader_charge_e": 1.81, "atoms'_Hirshfeld_moments_muB": [0.4, -0.2, 0.1, -0.7, 0.3], "moment_of_the_cell_muB": -0.3, "work_function_eV": 3.64, "binding_within_the_cluster_lifted_off_and_frozen_eV": 16.02, "binding_of_that_frozen_cluster_to_the_slab_eV": 8.35, "distance_to_its_periodic_image_ang": 7.6, "atoms_from_its_middle_ang": ["Nb -0.94 -1.16 -0.67", "Nb 1.01 1.33 -0.28", "Nb -0.14 -0.26 1.50", "Nb 1.47 -1.47 -0.32", "Nb -1.39 1.56 -0.22"], "nearest_slab_atoms_ang": ["O -1.63 2.45 -2.09", "O 1.51 2.19 -2.15", "O 1.64 -2.74 -2.08", "O -1.56 -2.71 -2.12", "Zn 1.55 0.14 -2.51", "Zn -1.63 0.49 -2.63", "Zn 0.04 -2.20 -3.24", "O -0.08 -0.27 -3.54"]}, "reacted": {"shape": "three-dimensional", "distances_between_neighbours_ang": [2.44, 2.66, 2.68, 2.72, 2.79, 3.05, 3.09, 3.11], "each_atom's_nearest_in_the_slab_ang": ["O 2.04", "O 2.04", "O 1.92, O 1.93, O 2.04, O 2.09", "Zn 2.84, Zn 2.91", "O 1.91, O 2.01, O 2.04, O 2.13"], "heights_over_the_clean_slab's_highest_atom_but_H_ang": [1.69, 1.43, -0.16, 2.21, 0.13], "slab_bonds_parted": {"O–Zn": 8}, "largest_move_of_a_slab_atom_but_H_ang": 3.15, "bader_charge_e": 5.2, "atoms'_Hirshfeld_moments_muB": [-0.1, 0.2, 0.2, 0.0, 0.3], "moment_of_the_cell_muB": 1.0, "highest_filled_and_lowest_empty_level_on_the_mesh_from_the_vacuum_eV": [-3.95, -3.6], "distance_to_its_periodic_image_ang": 7.9, "atoms_from_its_middle_ang": ["Nb 1.16 -1.53 0.63", "Nb -1.27 -1.51 0.37", "Nb -1.38 1.16 -1.22", "Nb -0.17 0.79 1.15", "Nb 1.66 1.09 -0.93"], "nearest_slab_atoms_ang": ["O 0.26 1.05 -2.24", "O -1.43 3.08 -1.38", "O 1.84 3.08 -1.19", "O -1.43 -0.90 -1.56", "O 1.85 -0.92 -1.19", "O -3.22 0.88 -2.05", "O 3.54 0.87 -1.89", "Zn -1.38 -3.90 -0.95", "Zn 0.24 -1.92 -1.92", "Zn -3.07 0.52 1.05", "Zn 1.71 -3.98 -0.68", "Zn 1.06 3.32 0.81", "Zn -3.32 -1.13 -2.11", "Zn 3.67 -1.15 -1.98", "Zn -3.07 1.43 -3.95", "Zn 0.22 3.90 -2.06", "Zn -4.63 1.51 -0.68", "Zn -3.12 3.90 -1.98", "Zn 0.23 1.47 -4.18"]}}, "lone_adatom": {"binding_against_the_free_atom_eV": {"r²SCAN+rVV10": 3.43, "PBEsol": 3.92, "rev-vdW-DF2": 4.01}, "in_r²SCAN+rVV10": {"each_atom's_nearest_in_the_slab_ang": ["O 2.09, O 2.10"], "heights_over_the_clean_slab's_highest_atom_but_H_ang": [1.35], "largest_move_of_a_slab_atom_but_H_ang": 0.52, "bader_charge_e": 0.93, "atoms'_Hirshfeld_moments_muB": [2.7], "moment_of_the_cell_muB": 3.0, "highest_filled_and_lowest_empty_level_on_the_mesh_from_the_vacuum_eV": [-4.15, -3.85]}}, "free_atom's_unpaired_electrons": {"r²SCAN+rVV10": 5.0, "PBEsol": 5.0, "rev-vdW-DF2": 5.0, "HSE06+D3(BJ)": 5.0}, "bulk_metal_cohesive_energy_eV": {"r²SCAN+rVV10": 6.76, "PBEsol": 7.7, "rev-vdW-DF2": 7.34}, "clean_slab_in_r²SCAN+rVV10": {"band_edges_from_the_vacuum_on_a_2x2_mesh_through_Gamma_eV": [-5.91, -4.65]}, "other_runs": "Those of the lone adatom, the clean slab and the other references are in this pair's record of two atoms, and each smaller cluster's in its own.", "notes_on_the_results": {"doubts": ["With 5 Nb a learned potential gave a lower structure that came too near its periodic image, such as an endless chain, so a larger cell may hold a lower and longer shape.", "With 1, 2, 3, 4 and 5 Nb a reacted structure lies lower in r²SCAN+rVV10, so the intact ones that the energies use are only metastable.", "The program questioned the state or energy of the heaped cluster of 4 in HSE06+D3(BJ) (gap_may_close), the free atom in PBEsol (fractionally_occupied_shell) and the free atom in rev-vdW-DF2 (fractionally_occupied_shell)."]}, "run_times": ["relaxations with a learned potential, and not DFT, 5 runs (133 atoms): 1 to 28 s each on one shared H100.", "search for a cluster's structures on the learned potential PET-MAD-S v1.6.0 (133 atoms): 867 s on 8 vCPUs (AMD EPYC).", "search for a cluster's structures on the learned potential PET-OMat-S v1.0.0 (133 atoms): 1,177 s on 8 vCPUs (AMD EPYC).", "r²SCAN+rVV10 points of a first look at a cluster, in the DFT code, 14 runs (133 atoms): 17 to 31 s each on one H100.", "r²SCAN+rVV10 points of a first look at a cluster (first steps chosen on PET-MAD-S v1.6.0, corrected to them), in the DFT code, 7 runs (133 atoms): 29 to 51 s each on one H100.", "r²SCAN+rVV10 points of a first look at a cluster (first steps chosen on PET-OMat-S v1.0.0, corrected to them), in the DFT code, 3 runs (133 atoms): 26 to 31 s each on one H100.", "r²SCAN+rVV10 points that relax a cluster (first steps chosen on PET-MAD-S v1.6.0, corrected to them), in the DFT code, 3 runs (133 atoms): 30 to 41 s each on one H100.", "r²SCAN+rVV10 points that relax a cluster, in the DFT code, 3 runs (133 atoms): 21 to 29 s each on one H100.", "r²SCAN+rVV10 points that relax a cluster (first steps chosen on PET-OMat-S v1.0.0, corrected to them), in the DFT code (133 atoms): 42 s on one H100.", "r²SCAN+rVV10 points that relax a cluster, with the search for lower states (first steps chosen on PET-MAD-S v1.6.0, corrected to them), in the DFT code, 3 runs (133 atoms): 123 to 194 s each on one H100.", "r²SCAN+rVV10 points that relax a cluster, with the search for lower states (first steps chosen on PET-OMat-S v1.0.0, corrected to them), in the DFT code (133 atoms): 73 s on one H100.", "PBEsol points that relax a cluster, with the search for lower states (first steps chosen on PET-MAD-S v1.6.0, corrected to them), in the DFT code (133 atoms): 109 s on one H100.", "rev-vdW-DF2 points that relax a cluster, with the search for lower states (first steps chosen on PET-MAD-S v1.6.0, corrected to them), in the DFT code (133 atoms): 48 s on one H100.", "r²SCAN+rVV10 single points of a cluster lifted off its slab, with the search for lower states, in the DFT code, 2 runs (5 atoms): 15 to 31 s each on one H100.", "PBEsol points that relax a cluster, with the search for lower states (first steps chosen on PET-OMat-S v1.0.0, corrected to them), in the DFT code (133 atoms): 43 s on one H100.", "rev-vdW-DF2 points that relax a cluster, with the search for lower states (first steps chosen on PET-OMat-S v1.0.0, corrected to them), in the DFT code (133 atoms): 47 s on one H100."]}